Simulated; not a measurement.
{"material": "Fd-3m ZnGa₂O₄(110) on F-43m GaSb(110)", "family": "junctions of semiconductors and insulators", "design": {"substrate": "GaSb", "film": "ZnGa2O4", "fit": 1}, "method": "One abrupt interface between two stoichiometric slabs in vacuum, at 0 K, with the film strained to the substrate. Indices are on the axes of each space group's standard setting. Each crystal was relaxed beforehand in r²SCAN+rVV10 in VASP. The learned potential PET-MAD ranked its faces and endings, and with D3 chose the arrangement, and but for magnetic metals and some other magnets set the film's thinning and inner displacements and each slab's far face, which DFT holds as they are. r²SCAN+rVV10 in our DFT code (PAW, 480 eV, dipole correction) relaxed up to 6 Å on each side of the interface, and the same atoms of each slab alone, for up to three pairs of endings. The values are those of the pair with the highest work of separation less the cost of its two cuts, which is the potential's less what the bare slabs gain in DFT. Band edges are those of the unstrained bulk crystals in HSE06, plus any spin–orbit shift from r²SCAN in VASP, lined up by the atoms' potentials in each slab's middle, and followed to the interface along any field there.", "check_against_measurements": {"summary": "The valence offsets were compared with published measurements on 103 pairs, whatever face was measured, and the conduction offsets on 40, many of them derived from measured gaps. They were 0.91 and 0.93 eV off (root mean square). Half of the valence offsets were within 0.38 eV, but 19 missed by over 1 eV, and the worst by 3.9 eV. Sorted afterwards, those with a face that is said to be made neutral by a partly filled plane, or with a warning of a field, did no better than predicting no change, and those with a gap of over 6 eV were about 1.2 eV off. The work and the dipole are unchecked. About a fifth of the library was added after this comparison: most of its magnets, ordered alloys and semimetals, every crystal of over 24 atoms, and those with Pr, Nd or a noble gas.", "properties": {"valence offset": {"bar": "missed, with a mean error in a change of 0.92 eV, against a bar of 0.35 and 1.76 for predicting no change", "least_change_taken_as_resolved": "0.95 eV"}, "conduction offset": {"bar": "missed, with a mean error in a change of 0.70 eV, against a bar of 0.35 and 1.42 for predicting no change", "least_change_taken_as_resolved": "0.95 eV"}}}, "known_limit": "Our DFT code often warns that a k-mesh, which is shifted off Γ, lacks the crystal's symmetry. For 107 bulk crystals with that warning, the HSE06 gaps were within 0.1 eV of VASP's. Its effect on the slabs is untested.", "warnings": ["Nothing tests how far the two crystals would react in time, or whether this interface could be grown. Other faces, endings or oxygen contents can give very different values."], "caution": "Some of these results are doubtful; see the notes after them.", "substrate": {"formula": "GaSb", "space_group": "F-43m", "lattice_lengths_A": [6.11, 6.11, 6.11], "face": "(110)", "cells_in_the_ending": 1, "outer_planes_before_relaxing": "GaSb, GaSb at 2.2 Å", "on_the_relaxed_bare_face": "each element's outermost atom lies at a depth of 0.0 Å for Sb and 0.8 Å for Ga", "hse06_gap_eV": 0.61, "r2scan_rvv10_gap_without_spin_orbit_coupling_eV": 0.49, "spin_orbit_coupling_included": true, "bare_ionisation_energy_eV": 4.56, "bare_electron_affinity_eV": 3.95}, "film": {"formula": "ZnGa2O4", "space_group": "Fd-3m", "lattice_lengths_A": [8.322, 8.322, 8.322], "face": "(110)", "cells_in_the_ending": 1, "outer_planes_before_relaxing": "GaO₂, Zn₂Ga₂O₄ at 1.6 Å, Ga₂O₄ at 3.1 Å (the cut goes through a plane of Ga₂O₄, and leaves it partly filled, with GaO₂)", "on_the_relaxed_bare_face": "each element's outermost atom lies at a depth of 0.0 Å for O, 0.4 Å for Ga and 1.3 Å for Zn", "note": "The lattice lengths are the unstrained crystal's, and the bare levels the strained film's.", "hse06_gap_eV": 4.42, "r2scan_rvv10_gap_without_spin_orbit_coupling_eV": 3.2, "spin_orbit_coupling_included": true, "bare_ionisation_energy_eV": 8.59, "bare_electron_affinity_eV": 4.18}, "fit": "1 cell of ZnGa₂O₄(110) on 2 of GaSb(110), with [1-10] along [001], in 52.8 Å² and 142 atoms; the film is strained by +3.8% and +3.8% in the plane and −2.4% along its normal", "values": {"valence_offset_eV": -3.79, "conduction_offset_eV": 0.01, "work_of_separation_J_per_m2": 1.08, "shortest_distance_across_A": 1.93, "interface_dipole_eV": 0.24, "alignment": "between types I and II, as the two conduction edges are nearly level"}, "standard_errors": {}, "definitions": {"valence_offset_eV": "The film's valence edge less the substrate's.", "conduction_offset_eV": "The film's conduction edge less the substrate's.", "work_of_separation_J_per_m2": "The energy to part the interface into two relaxed slabs, with the film still strained.", "shortest_distance_across_A": "The shortest distance between an atom of the substrate and one of the film.", "interface_dipole_eV": "How far joining raises the film's levels against the substrate's, from where a common vacuum level puts them."}, "search": ["the learned potential PET-MAD, with D3's dispersion, relaxed 32 placings, and has a work of separation of 1.10 J/m² for this one", "GaSb ends, before relaxing and in one cell of its face, in GaSb, GaSb at 2.2 Å", "ZnGa₂O₄ ends, before relaxing and in one cell of its face, in GaO₂, Zn₂Ga₂O₄ at 1.6 Å, Ga₂O₄ at 3.1 Å (the cut goes through a plane of Ga₂O₄, and leaves it partly filled, with GaO₂)"], "other_endings": [], "bonding": "shortest distance across 1.93 Å (O–Ga, the film's atom first); contacts within 1.17 times their covalent radii and 0.7 Å of both atoms' shortest: O–Ga 3.8 per nm² at 1.93–2.01 Å, Zn–Sb 1.9 per nm² at 2.83 Å, Ga–Sb 1.9 per nm² at 2.93 Å", "structure": {"cell_A": [[0.0, 6.11, 0.0], [-8.64, 0.0, 0.0], [0.0, 0.0, 57.6]], "symbols": "Ga Sb Ga Sb Ga Sb Ga Sb Ga Sb Ga Sb Ga Sb Ga Sb Ga Sb Ga Sb Ga Sb Ga Sb Ga Sb Ga Sb Ga Sb Ga Sb Ga Sb Ga Sb Ga Sb Ga Sb Ga Sb Ga Sb O Ga O Zn Zn Ga Ga O O O O O O Ga Ga O O Zn Zn Ga Ga O O O O O O Ga Ga O O Zn Zn Ga Ga O O O O O O Ga Ga O O Zn Zn Ga Ga O O O O O O Ga Ga O O Zn Zn Ga Ga O O O O O O Ga Ga O O Zn Zn Ga Ga O O O O O O Ga Ga O O Zn Zn Ga Ga O O O O O Ga O", "substrate_atoms": 44, "positions_from_the_learned_potential_A": [[-0.01, 0.46, 7.84], [-2.17, 1.74, 7.06], [-2.16, 3.03, 9.39], [-8.64, 4.57, 9.52], [-4.32, 0.01, 11.67], [-2.16, 1.55, 11.63], [-2.16, 3.05, 13.81], [-4.32, 4.58, 13.81], [-4.32, 0.0, 15.97], [-2.16, 1.53, 15.97], [-2.16, 3.05, 18.13], [-4.32, 4.58, 18.13], [-4.32, 0.0, 20.29], [-2.16, 1.53, 20.29], [-2.16, 3.05, 22.45], [-4.32, 4.58, 22.45], [-4.33, 6.1, 24.62], [-2.17, 1.53, 24.6], [-2.18, 2.96, 26.83], [-4.31, 4.57, 26.76], [-4.28, 0.14, 28.82], [-2.21, 1.75, 29.16], [-4.33, 0.46, 7.84], [-6.49, 1.74, 7.06], [-6.48, 3.03, 9.39], [-4.32, 4.57, 9.52], [-8.64, 0.01, 11.67], [-6.48, 1.55, 11.63], [-6.48, 3.05, 13.81], [0.0, 4.58, 13.81], [0.0, 0.0, 15.97], [-6.48, 1.53, 15.97], [-6.48, 3.05, 18.13], [0.0, 4.58, 18.13], [0.0, 0.0, 20.29], [-6.48, 1.53, 20.29], [-6.48, 3.05, 22.45], [0.0, 4.58, 22.45], [-0.02, 6.1, 24.63], [-6.49, 1.53, 24.62], [-6.48, 3.06, 26.79], [-0.04, 4.55, 26.76], [-0.19, 0.15, 28.78], [-6.47, 1.66, 29.02], [-4.95, 5.15, 50.54], [-6.66, 5.15, 50.17], [-8.57, 5.15, 50.23], [-3.52, 5.15, 49.23], [-5.97, 2.09, 48.62], [-0.37, 3.78, 48.85], [-0.37, 0.41, 48.85], [-6.95, 0.48, 48.88], [-2.23, 0.58, 48.96], [-6.95, 3.7, 48.89], [-2.23, 3.61, 48.96], [-0.11, 5.15, 47.51], [-0.33, 2.09, 47.84], [-2.49, 2.09, 47.81], [-6.72, 5.15, 47.46], [-4.73, 5.15, 47.44], [-4.46, 2.09, 47.48], [-7.81, 2.09, 46.14], [-1.49, 5.15, 46.06], [-4.53, 0.55, 46.13], [-4.53, 3.63, 46.13], [-2.56, 3.45, 46.14], [-6.6, 3.73, 46.1], [-2.56, 0.73, 46.14], [-6.6, 0.45, 46.1], [-4.47, 2.09, 44.82], [-4.69, 5.15, 44.82], [-6.74, 5.15, 44.71], [-2.42, 2.09, 44.7], [-0.37, 2.09, 44.58], [-0.15, 5.15, 44.58], [-3.45, 5.15, 43.27], [-5.7, 2.09, 43.27], [-0.26, 3.62, 43.27], [-0.26, 0.56, 43.27], [-6.87, 0.42, 43.27], [-2.29, 0.71, 43.27], [-6.87, 3.77, 43.27], [-2.29, 3.47, 43.27], [-0.15, 5.15, 41.95], [-0.37, 2.09, 41.95], [-2.42, 2.09, 41.83], [-6.74, 5.15, 41.83], [-4.69, 5.15, 41.71], [-4.47, 2.09, 41.71], [-7.77, 2.09, 40.4], [-1.38, 5.15, 40.4], [-4.58, 0.56, 40.4], [-4.58, 3.62, 40.4], [-2.55, 3.48, 40.4], [-6.61, 3.76, 40.4], [-2.55, 0.71, 40.4], [-6.61, 0.42, 40.4], [-4.47, 2.09, 39.08], [-4.69, 5.15, 39.08], [-6.74, 5.15, 38.96], [-2.42, 2.09, 38.96], [-0.37, 2.09, 38.84], [-0.15, 5.15, 38.84], [-3.45, 5.15, 37.53], [-5.7, 2.09, 37.53], [-0.26, 3.62, 37.53], [-0.26, 0.56, 37.53], [-6.87, 0.42, 37.53], [-2.29, 0.71, 37.53], [-6.87, 3.77, 37.53], [-2.29, 3.47, 37.53], [-0.15, 5.15, 36.21], [-0.37, 2.09, 36.21], [-2.42, 2.09, 36.09], [-6.74, 5.15, 36.09], [-4.69, 5.15, 35.97], [-4.47, 2.09, 35.97], [-7.76, 2.09, 34.71], [-1.49, 5.15, 34.77], [-4.56, 0.57, 34.68], [-4.56, 3.62, 34.68], [-2.57, 3.45, 34.64], [-6.59, 3.74, 34.67], [-2.57, 0.74, 34.64], [-6.59, 0.45, 34.7], [-4.5, 2.12, 33.24], [-4.69, 5.15, 33.36], [-6.69, 5.15, 33.34], [-2.52, 2.11, 33.06], [-0.24, 2.12, 32.99], [-0.1, 5.15, 33.28], [-3.39, 5.14, 31.84], [-5.85, 2.15, 31.79], [-0.31, 3.76, 31.97], [-0.31, 0.47, 32.04], [-6.9, 0.45, 31.96], [-2.18, 0.6, 31.92], [-6.93, 3.83, 31.82], [-2.17, 3.6, 31.87], [-8.62, 5.26, 30.51], [-6.59, 5.27, 30.58], [-4.74, 5.16, 30.34]], "relaxed_positions_A": [[-0.01, 0.46, 7.84], [-2.17, 1.74, 7.06], [-2.16, 3.03, 9.39], [-8.64, 4.57, 9.52], [-4.32, 0.01, 11.67], [-2.16, 1.55, 11.63], [-2.16, 3.05, 13.81], [-4.32, 4.58, 13.81], [-4.32, 0.0, 15.97], [-2.16, 1.53, 15.97], [-2.16, 3.05, 18.13], [-4.32, 4.58, 18.13], [-4.32, 0.0, 20.29], [-2.16, 1.53, 20.29], [-2.16, 3.05, 22.45], [-4.32, 4.58, 22.45], [-4.32, 6.11, 24.61], [-2.16, 1.52, 24.6], [-2.15, 2.97, 26.81], [-4.26, 4.58, 26.76], [-4.25, 0.13, 28.83], [-2.18, 1.78, 29.16], [-4.33, 0.46, 7.84], [-6.49, 1.74, 7.06], [-6.48, 3.03, 9.39], [-4.32, 4.57, 9.52], [-8.64, 0.01, 11.67], [-6.48, 1.55, 11.63], [-6.48, 3.05, 13.81], [0.0, 4.58, 13.81], [0.0, 0.0, 15.97], [-6.48, 1.53, 15.97], [-6.48, 3.05, 18.13], [0.0, 4.58, 18.13], [0.0, 0.0, 20.29], [-6.48, 1.53, 20.29], [-6.48, 3.05, 22.45], [0.0, 4.58, 22.45], [-0.0, 6.11, 24.61], [-6.48, 1.52, 24.62], [-6.45, 3.1, 26.75], [-0.02, 4.56, 26.77], [-0.19, 0.14, 28.78], [-6.45, 1.67, 29.03], [-4.96, 5.16, 50.55], [-6.68, 5.16, 50.18], [-8.59, 5.16, 50.23], [-3.54, 5.16, 49.24], [-5.98, 2.1, 48.62], [-0.38, 3.79, 48.86], [-0.38, 0.42, 48.86], [-6.97, 0.5, 48.89], [-2.24, 0.59, 48.96], [-6.96, 3.71, 48.9], [-2.24, 3.62, 48.96], [-0.12, 5.16, 47.52], [-0.35, 2.11, 47.85], [-2.5, 2.11, 47.82], [-6.73, 5.16, 47.47], [-4.74, 5.16, 47.45], [-4.47, 2.11, 47.49], [-7.83, 2.11, 46.14], [-1.51, 5.16, 46.07], [-4.54, 0.56, 46.13], [-4.54, 3.65, 46.13], [-2.57, 3.47, 46.15], [-6.61, 3.74, 46.11], [-2.57, 0.74, 46.15], [-6.61, 0.47, 46.11], [-4.48, 2.11, 44.83], [-4.71, 5.16, 44.83], [-6.75, 5.16, 44.71], [-2.43, 2.11, 44.71], [-0.39, 2.11, 44.59], [-0.16, 5.16, 44.59], [-3.47, 5.16, 43.28], [-5.72, 2.11, 43.28], [-0.27, 3.63, 43.28], [-0.27, 0.58, 43.28], [-6.88, 0.44, 43.28], [-2.31, 0.72, 43.28], [-6.88, 3.78, 43.28], [-2.3, 3.49, 43.28], [-0.16, 5.16, 41.96], [-0.38, 2.11, 41.96], [-2.43, 2.11, 41.84], [-6.75, 5.16, 41.84], [-4.71, 5.16, 41.72], [-4.48, 2.11, 41.72], [-7.79, 2.1, 40.41], [-1.4, 5.16, 40.41], [-4.59, 0.58, 40.41], [-4.59, 3.63, 40.41], [-2.56, 3.49, 40.41], [-6.63, 3.78, 40.41], [-2.56, 0.72, 40.41], [-6.62, 0.43, 40.41], [-4.48, 2.11, 39.09], [-4.71, 5.16, 39.09], [-6.75, 5.16, 38.97], [-2.43, 2.11, 38.97], [-0.39, 2.11, 38.85], [-0.16, 5.16, 38.85], [-3.47, 5.16, 37.54], [-5.72, 2.11, 37.54], [-0.27, 3.63, 37.54], [-0.27, 0.58, 37.54], [-6.88, 0.44, 37.54], [-2.31, 0.72, 37.54], [-6.88, 3.78, 37.54], [-2.3, 3.49, 37.54], [-0.16, 5.16, 36.22], [-0.38, 2.11, 36.22], [-2.43, 2.11, 36.1], [-6.75, 5.16, 36.1], [-4.71, 5.16, 35.98], [-4.48, 2.11, 35.98], [-7.77, 2.11, 34.68], [-1.5, 5.16, 34.74], [-4.57, 0.59, 34.67], [-4.57, 3.63, 34.68], [-2.58, 3.47, 34.67], [-6.6, 3.76, 34.7], [-2.59, 0.75, 34.67], [-6.6, 0.46, 34.72], [-4.51, 2.13, 33.26], [-4.71, 5.16, 33.38], [-6.71, 5.17, 33.34], [-2.53, 2.13, 33.06], [-0.27, 2.14, 33.0], [-0.11, 5.16, 33.29], [-3.41, 5.15, 31.82], [-5.85, 2.17, 31.75], [-0.32, 3.78, 31.96], [-0.32, 0.49, 32.03], [-6.9, 0.47, 31.98], [-2.19, 0.61, 31.96], [-6.93, 3.85, 31.84], [-2.18, 3.63, 31.93], [-8.63, 5.27, 30.53], [-6.6, 5.3, 30.59], [-4.75, 5.17, 30.35]], "largest_force_eV_per_A": 0.049}, "notes_on_the_results": {"warnings": ["ZnGa₂O₄'s bare levels, and so the dipole, are those of its partly filled plane, and may be far from a real surface's. So may the line-up, where the crystals hardly bond."]}, "run_times": ["structure search with the learned potential PET-MAD and D3 (142 atoms): 389 s on 16 vCPUs (AMD EPYC).", "r²SCAN+rVV10 potentials and edges of a bulk crystal in our DFT code, 2 runs (2 to 14 atoms): 4 s each on 16 vCPUs (AMD EPYC).", "HSE06 band edges of a bulk crystal in our DFT code, 2 runs (2 to 14 atoms): 8 to 18 s each on 16 vCPUs (AMD EPYC, Intel Xeon).", "r²SCAN+rVV10 relaxation of a slab in our DFT code, 3 runs (44 to 142 atoms): 47 to 921 s each on 16 vCPUs (Intel Xeon).", "r²SCAN+rVV10 single point of a slab in our DFT code, 3 runs (44 to 142 atoms): 60 to 477 s each on 16 vCPUs (Intel Xeon)."]}